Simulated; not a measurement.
{"series": "Adsorption of the hydrogen halides on hydroxylated bixbyite Y₂O₃(111), with 3.1 bridging OH per nm², beyond DFT", "what_changes": "the halogen", "about": "These values are gathered from the members' own records, and the series may have further members that aren't given here. A pair of members is compared in the methods that have both. The methods disagree on it if two put it in opposite orders, each by more than any stated margin, and it's otherwise too close to tell if one is within that margin. Signs are counted likewise. A percentage is null where the mean size is within the margin. Agreement between methods doesn't show that they're right.", "quantities": [{"quantity": "adsorption energy, in eV", "methods_and_checks": ["Plane-wave PAW DFT, with one adsorbate in a periodic slab's cell. A learned potential proposed the poses, r²SCAN+rVV10 relaxed the best, and the other functionals took its lowest structure, which they relaxed again on metals and left as it was elsewhere, so another form may be lower in them. Each value is for the lowest structure found in which the adsorbate stays whole, counted from the clean slab and the free adsorbate, and is negative for binding. A member that reacted in every start, or in effect in its lowest structure, is missing. Reactions weren't searched for and no barrier was calculated, so a member with no remark on a lower product may be only metastable too. Members can also differ in their cell, as each one's coverage shows, and unlike surfaces in their slab's thickness and in how fully they're ended. The methods beyond DFT are single points on r²SCAN+rVV10's structures. The RPA takes the whole slab and PBEsol's orbitals, and rSE adds renormalised single excitations. A CCSD(T)-corrected value is RPA+rSE's on the slab, or failing that r²SCAN+rVV10's, plus CCSD(T)'s difference from it on a capped cluster."], "members": [{"member": "HF", "note": "0.5 per nm²; F bonded to the surface's Y at 2.41 Å, hydrogen-bonded, with 1 Y–O bond of the slab opened; the search also met a lower product of a reaction, at -2.37 eV in r²SCAN+rVV10; in r²SCAN+rVV10 its class is unchecked against measurements; in RPA+rSE its class is unchecked against measurements", "RPA+rSE": -0.68, "RPA": -0.57, "r²SCAN+rVV10": -0.81, "rev-vdW-DF2": -0.7, "RPBE-D3": -0.6, "HSE06-D3": -0.76, "ωB97M-V": -0.65}, {"member": "HCl", "note": "0.5 per nm²; Cl partly bonded to the surface's Y at 3.40 Å; the search also met a lower product of a reaction, at -2.88 eV in r²SCAN+rVV10; in r²SCAN+rVV10 its class is unchecked against measurements; in RPA+rSE its class is unchecked against measurements", "RPA+rSE": -0.31, "RPA": -0.18, "r²SCAN+rVV10": -0.32, "rev-vdW-DF2": -0.24, "RPBE-D3": -0.16, "HSE06-D3": -0.32, "ωB97M-V": -0.31}], "agreement": {"margin": 0.05, "all methods": {"on_each_member's_sign": {"agree": 2, "disagree": 0}, "on_each_pair's_order": {"agree": 1, "disagree": 0}}, "RPA against RPA+rSE": {"on_each_member's_sign": {"agree": 2, "disagree": 0}, "on_each_pair's_order": {"agree": 1, "disagree": 0}, "mean_difference": 0.12, "mean_absolute_difference_as_percent_of_the_mean_size": 24.2, "mean_absolute_difference_in_changes_between_members_as_percent_of_their_mean_size": 5.4}, "r²SCAN+rVV10 against RPA+rSE": {"on_each_member's_sign": {"agree": 2, "disagree": 0}, "on_each_pair's_order": {"agree": 1, "disagree": 0}, "mean_difference": -0.07, "mean_absolute_difference_as_percent_of_the_mean_size": 14.1, "mean_absolute_difference_in_changes_between_members_as_percent_of_their_mean_size": 32.4}, "rev-vdW-DF2 against RPA+rSE": {"on_each_member's_sign": {"agree": 2, "disagree": 0}, "on_each_pair's_order": {"agree": 1, "disagree": 0}, "mean_difference": 0.025, "mean_absolute_difference_as_percent_of_the_mean_size": 9.1, "mean_absolute_difference_in_changes_between_members_as_percent_of_their_mean_size": 24.3}, "RPBE-D3 against RPA+rSE": {"on_each_member's_sign": {"agree": 2, "disagree": 0}, "on_each_pair's_order": {"agree": 1, "disagree": 0}, "mean_difference": 0.115, "mean_absolute_difference_as_percent_of_the_mean_size": 23.2, "mean_absolute_difference_in_changes_between_members_as_percent_of_their_mean_size": 18.9}, "HSE06-D3 against RPA+rSE": {"on_each_member's_sign": {"agree": 2, "disagree": 0}, "on_each_pair's_order": {"agree": 1, "disagree": 0}, "mean_difference": -0.045, "mean_absolute_difference_as_percent_of_the_mean_size": 9.1, "mean_absolute_difference_in_changes_between_members_as_percent_of_their_mean_size": 18.9}, "ωB97M-V against RPA+rSE": {"on_each_member's_sign": {"agree": 2, "disagree": 0}, "on_each_pair's_order": {"agree": 1, "disagree": 0}, "mean_difference": 0.015, "mean_absolute_difference_as_percent_of_the_mean_size": 3.0, "mean_absolute_difference_in_changes_between_members_as_percent_of_their_mean_size": 8.1}}}]}